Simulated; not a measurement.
{"series": "Selective deposition: each precursor on a layer of aniline on bare Cu(100)", "what_changes": "the precursor", "about": "These values are gathered from the members' own records, and the series may have further members that aren't given here. A pair of members is compared in the methods that have both. The methods disagree on it if two put it in opposite orders, each by more than any stated margin, and it's otherwise too close to tell if one is within that margin. Signs are counted likewise. A percentage is null where the mean size is within the margin. Agreement between methods doesn't show that they're right.", "quantities": [{"quantity": "the whole precursor's adsorption energy on the full layer, in eV", "methods_and_checks": ["Plane-wave PAW DFT on slabs in the DFT code. Learned potentials proposed the structures, r²SCAN+rVV10 converged them, and any other method is a single point on those. Energies have no zero-point terms. Each member has the fastest of its searched reactions, by transition-state theory at 250 °C and 10 Pa, so the sort can change along the series. A product can fall back until its by-product leaves, or until a further step uses it up, which is assumed to take a second. An H atom that splits off an arriving molecule on a metal is assumed not to return. The layer is one packing in a small periodic cell, on an ideal slab, and a missing molecule repeats in every cell. A real layer has a range of gaps, and boundaries and dirt, and can spread aside to make room. A co-reactant can also change it, as by hydrolysing a silane's remaining ligands. So these numbers don't say whether a real film grows. No barrier in a layer has been checked against a measurement. Forty cases on layers were searched again, from another seed and with twice the effort. In r²SCAN+rVV10, 76 bound states moved by 0.06 eV on average (5% of the binding), and three were lower by 0.2 to 0.9 eV. 126 reactions' tops moved by 0.15 eV (13% of their mean distance from the gas's level): 12 were lower by 0.2 to 1.3 eV, and 14 higher by 0.2 to 1.0. So the fastest rate at 250 °C moved over a hundredfold on 17 of 75 faces. Both searches share their potentials and their rules for sites, and can miss the same path. These are calculated steps on ideal slabs, and no forecast of whether or where a film grows, even where the methods agree. A rule that we built on such steps called 22 of 50 published cases of selective deposition rightly (44%), where always saying “no selectivity” gets 25."], "members": [{"member": "Hf(NMe₂)₄ [tetrakis(dimethylamido)hafnium]", "r²SCAN+rVV10": -0.8, "rev-vdW-DF2": -0.68, "optB88-vdW": -1.03}, {"member": "HfCl₄ [hafnium tetrachloride]", "r²SCAN+rVV10": -0.64, "rev-vdW-DF2": -0.52, "optB88-vdW": -0.74}, {"member": "MoO₂Cl₂ [dichlorodioxomolybdenum]", "r²SCAN+rVV10": -0.67, "rev-vdW-DF2": -0.56, "optB88-vdW": -0.77}, {"member": "Ru(EtCp)₂ [bis(ethylcyclopentadienyl)ruthenium]", "r²SCAN+rVV10": -0.85, "rev-vdW-DF2": -0.77, "optB88-vdW": -1.08}]}, {"quantity": "the energy of the fastest reaction's top on the full layer, from the reactants, in eV"}, {"quantity": "the whole precursor's adsorption energy on the layer with one molecule missing, in eV", "methods_and_checks": ["Plane-wave PAW DFT on slabs in the DFT code. Learned potentials proposed the structures, r²SCAN+rVV10 converged them, and any other method is a single point on those. Energies have no zero-point terms. Each member has the fastest of its searched reactions, by transition-state theory at 250 °C and 10 Pa, so the sort can change along the series. A product can fall back until its by-product leaves, or until a further step uses it up, which is assumed to take a second. An H atom that splits off an arriving molecule on a metal is assumed not to return. The layer is one packing in a small periodic cell, on an ideal slab, and a missing molecule repeats in every cell. A real layer has a range of gaps, and boundaries and dirt, and can spread aside to make room. A co-reactant can also change it, as by hydrolysing a silane's remaining ligands. So these numbers don't say whether a real film grows. No barrier in a layer has been checked against a measurement. Forty cases on layers were searched again, from another seed and with twice the effort. In r²SCAN+rVV10, 76 bound states moved by 0.06 eV on average (5% of the binding), and three were lower by 0.2 to 0.9 eV. 126 reactions' tops moved by 0.15 eV (13% of their mean distance from the gas's level): 12 were lower by 0.2 to 1.3 eV, and 14 higher by 0.2 to 1.0. So the fastest rate at 250 °C moved over a hundredfold on 17 of 75 faces. Both searches share their potentials and their rules for sites, and can miss the same path. These are calculated steps on ideal slabs, and no forecast of whether or where a film grows, even where the methods agree. A rule that we built on such steps called 22 of 50 published cases of selective deposition rightly (44%), where always saying “no selectivity” gets 25."], "members": [{"member": "Hf(NMe₂)₄ [tetrakis(dimethylamido)hafnium]", "r²SCAN+rVV10": -1.08, "rev-vdW-DF2": -0.93, "optB88-vdW": -1.33}, {"member": "HfCl₄ [hafnium tetrachloride]", "r²SCAN+rVV10": -1.8, "rev-vdW-DF2": -1.52, "optB88-vdW": -1.83}, {"member": "MoO₂Cl₂ [dichlorodioxomolybdenum]", "r²SCAN+rVV10": -2.47, "rev-vdW-DF2": -1.8, "optB88-vdW": -2.01}, {"member": "Ru(EtCp)₂ [bis(ethylcyclopentadienyl)ruthenium]", "r²SCAN+rVV10": -0.95, "rev-vdW-DF2": -0.79, "optB88-vdW": -1.16}]}, {"quantity": "the energy of the fastest reaction's top on the layer with one molecule missing, from the reactants, in eV"}]}